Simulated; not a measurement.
{"property": "ideal tensile strength", "host": "InP", "host_structure": "zinc-blende", "load": "tension along [1 1 1]", "guest": "Al on 1 of 8 In sites", "cell": "In7AlP8", "series": ["The ideal strength of zinc-blende InP in tension along [1 1 1], with a guest on 1 of 8 In sites", "The ideal strength of zinc-blende InP in tension along [1 1 1], by its share of Al on In sites"], "definition": "The crystal is stretched along [1 1 1], which is z, with its atoms and the other five stresses relaxed. The x axis is along [1 -1 0]. The guests form an ordered, neutral superlattice, whether or not so much would dissolve. Its planes of guests can set the peak, so a random solution's strength may be quite different. The ideal strength is the first peak of the true stress against the engineering strain, along a path that keeps the cell's periodicity and the symmetry that the load leaves. It is an upper bound for a crystal with no defects, and real ones usually fail far below it.", "method": "r²SCAN, PBEsol and RPBE each relaxed the crystal and followed its own path, in VASP 6.6.1 (a patched build), in a cell of 16 atoms with 216 k-points and Gaussian smearing of 0.1 eV. All values are from plane waves to 600 eV and the PAW datasets In_d_GW, Al and P_h. Stresses were corrected for the basis's Pulay stress. An optimiser of ours relaxed whatever the load's symmetry leaves free, until what was left should change the stress by about 1% or 0.02 GPa, though a point, even the peak, can be some 6% high where the crystal is about to give way. The highest point was then nudged, within that symmetry, and relaxed again more tightly. A fall of under 2% or 0.1 GPa isn't counted as a peak. The peak is the highest calculated point, so its strain can be off by half a step, and its stress can be about 2% low. HSE06 is a single point at r²SCAN's peak, on 8 k-points. Its stress is the slope of its energy along that path, with r²SCAN's change to the finer mesh added, so it only estimates its own peak. The runs had no spin, and at the highest stress a start from parallel moments found no lower state. With no load, the cell was also relaxed from a shake, which found nothing over 0.015 eV lower. It was then relaxed with each unlike bond of the guest pulled open by 1 Å, which found nothing over 0.01 eV lower. The pure host's path, on its own usual k-mesh, was tested near its highest stress, and further back if it was unstable there. The test took the phonons by finite displacements (Phonopy), at the 16 wavevectors of a supercell of 32 atoms with 54 k-points, and long waves in every direction from the elastic constants under that stress. It misses instabilities at other wavevectors, and any that has healed by that strain. Wavevectors are in the conventional cell's reciprocal vectors. Gaps are those on the k-mesh. There is no spin–orbit coupling, zero-point motion or temperature.", "known_errors": "Values of this sort haven't been checked against measurements. In a sample of cases, a finer k-mesh with less smearing moved most peaks by under 1%, but several metals' by up to 7%. Where a curve pauses, the mesh can also decide whether that pause counts as the first peak, and so change the value severalfold. Single points in a second code, our DFT code, on the same structures gave most peak stresses within 2%, and all over 1 GPa within 6%. Where PBEsol's peak was estimated in the same way as HSE06's, as a test, it missed that functional's own by 1% at the median, but by over 10% in a few cases. ", "doubts": ["Some of these results are doubtful; see the notes after them."], "peak_stress_GPa": {"r2SCAN": 13.0, "PBEsol": 12.9, "RPBE": 9.78, "HSE06": 13.1}, "agreement": "The methods span 3.32 GPa, or 27% of their mean size.", "strain_at_the_peak_percent": {"r2SCAN": 16.3, "PBEsol": 17.5, "RPBE": 15.0}, "how_the_path_ends": {"r2SCAN, PBEsol and RPBE": "The stress passes through a smooth peak."}, "earlier_instability": "Whether a distortion that the path forbids sets in earlier wasn't tested. In r²SCAN, in the pure host, no tested phonon or long wave is clearly unstable at a strain of 15.0%, where the stress is 99% of its highest.", "pure_host_peak_stress_on_the_same_k_points_GPa": {"r2SCAN": 12.6, "PBEsol": 12.5, "RPBE": 9.3}, "change_from_the_pure_host_percent": {"r2SCAN": 3.2, "PBEsol": 3.3, "RPBE": 5.2}, "agreement_on_the_change": "The methods agree on the sign. They span 2 percentage points, or 51% of their mean size.", "unstrained_crystal": {"space_group": "F-43m (216)", "conventional_cell_to_which_the_indices_refer_as_a_mean_over_the_supercell": {"r2SCAN": {"a_ang": 5.85}, "PBEsol": {"a_ang": 5.826}, "RPBE": {"a_ang": 5.954}}, "volume_that_the_guest_adds_good_to_about_1_r2SCAN_ang3": -11.7, "structure_r2SCAN": {"cell_ang": [[-4.136, -2.388, 6.755], [4.136, -2.388, 6.755], [0.0, 4.776, 6.755]], "atoms_ang": ["P 0.000 0.000 2.419", "In 0.000 2.383 3.381", "P 0.000 2.496 5.948", "In 2.063 -1.191 3.381", "P 2.161 -1.248 5.948", "In 2.063 1.191 6.751", "P 2.068 1.194 9.288", "In -2.063 -1.191 3.381", "P -2.161 -1.248 5.948", "In -2.063 1.191 6.751", "P -2.068 1.194 9.288", "In 0.000 -2.383 6.751", "P 0.000 -2.388 9.288", "In 0.000 0.000 10.132", "P 0.000 0.000 12.664", "Al 0.000 0.000 0.000"]}}, "path_r2SCAN": {"columns": ["strain_percent", "stress_GPa", "energy_meV_per_atom", "volume_change_percent", "strain_along_x_percent", "strain_along_y_percent", "the_Al–P_bond_that_stretches_most_ang", "gap_eV"], "rows": ["0.0 | 0.0 | 0.0 | 0.0 | 0.0 | 0.0 | 2.419 | 1.31", "1.0 | 1.18 | 0.9 | 0.6 | -0.2 | -0.2 | 2.434 | 1.25", "2.5 | 2.9 | 5.7 | 1.4 | -0.5 | -0.5 | 2.458 | 1.13", "5.0 | 5.66 | 22.2 | 2.9 | -1.0 | -1.0 | 2.503 | 0.91", "7.5 | 8.21 | 48.8 | 4.5 | -1.4 | -1.4 | 2.559 | 0.65", "10.0 | 10.4 | 84.2 | 6.3 | -1.7 | -1.7 | 2.625 | 0.39", "12.5 | 12.0 | 126.5 | 8.3 | -1.9 | -1.9 | 2.715 | 0.18", "15.0 | 12.9 | 173.4 | 10.4 | -2.0 | -2.0 | 2.826 | 0.0", "16.3 | 13.0 | 198.9 | 11.7 | -2.0 | -2.0 | 2.919 | 0.0", "17.5 | 13.0 | 222.0 | 12.8 | -2.0 | -2.0 | 2.98 | 0.0", "18.8 | 12.5 | 245.9 | 14.3 | -1.9 | -1.9 | 3.09 | 0.0", "20.0 | 11.9 | 268.8 | 15.7 | -1.8 | -1.8 | 3.212 | 0.14"]}, "path_PBEsol_strain_percent_and_stress_GPa": "0.0 0.0; 1.0 1.09; 2.5 2.73; 5.0 5.41; 7.5 7.83; 10.0 9.95; 12.5 11.6; 15.0 12.7; 17.5 12.9; 18.8 12.8; 20.0 12.3", "path_RPBE_strain_percent_and_stress_GPa": "0.0 0.0; 1.0 1.0; 2.5 2.47; 5.0 4.77; 7.5 6.79; 10.0 8.39; 12.5 9.46; 15.0 9.78; 16.2 9.68; 17.5 9.36", "at_the_highest_stress_r2SCAN": {"space_group": "R3m (160)", "stresses_xx_yy_zz_yz_xz_xy_GPa_tension_positive": [0.0, 0.0, 13.0, 0.0, 0.0, 0.0], "bonds_in_the_cell_with_their_lengths_unstrained_and_here_ang": ["1 Al–P: 2.42 to 2.92", "3 In–P: 2.57 to 2.97", "1 In–P: 2.53 to 2.85", "3 In–P: 2.54 to 2.86", "3 In–P: 2.53 to 2.57", "3 In–P: 2.54 to 2.57", "6 In–P: 2.54 to 2.56", "6 In–P: 2.57 to 2.59", "3 In–P: 2.57 to 2.58", "3 Al–P: 2.42 to 2.41"], "structure": {"cell_ang": [[-4.054, -2.34, 7.856], [4.054, -2.34, 7.856], [0.0, 4.681, 7.856]], "atoms_ang": ["P 0.000 0.000 2.816", "In 0.000 2.324 3.934", "P 0.000 2.428 6.902", "In 2.012 -1.162 3.934", "P 2.103 -1.214 6.902", "In 2.029 1.171 7.916", "P 2.021 1.167 10.776", "In -2.012 -1.162 3.934", "P -2.103 -1.214 6.902", "In -2.029 1.171 7.916", "P -2.021 1.167 10.776", "In 0.000 -2.343 7.916", "P 0.000 -2.334 10.776", "In 0.000 0.000 11.849", "P 0.000 0.000 14.702", "Al 0.000 0.000 -0.104"]}}, "gaps_there_on_HSE06's_mesh_eV": {"HSE06": 0.32, "r2SCAN": 0.0}, "notes_on_the_results": {"doubts": ["HSE06's estimate is rough, since on its coarser k-mesh the same estimate of r²SCAN's own stress is 5% off."]}, "run_times": ["r²SCAN relaxation of the crystal, in VASP, 2 runs (2 atoms): 41 to 186 s each on 16 vCPUs (AMD EPYC, Intel Xeon).", "r²SCAN relaxations of the crystal with its guest, in VASP (16 atoms): 1,167 s on 32 vCPUs (AMD EPYC).", "r²SCAN relaxation of the crystal, in VASP (16 atoms): 2,307 s on 32 vCPUs (Intel Xeon).", "r²SCAN relaxations along the path, in VASP, 5 runs (16 atoms): 870 to 1,719 s each on 32 vCPUs (AMD EPYC, Intel Xeon).", "r²SCAN relaxations along the path, in VASP, 3 runs (2 atoms): 285 to 1,299 s each on 16 vCPUs (AMD EPYC).", "r²SCAN phonons and stiffness of the unstrained crystal, in VASP (32 atoms): 2,566 s on 32 vCPUs (AMD EPYC).", "r²SCAN phonons and stiffness of the strained crystal, in VASP (32 atoms): 4,723 s on 32 vCPUs (AMD EPYC).", "r²SCAN single point at the peak, and a trial of moments, in VASP (16 atoms): 1,184 s on 32 vCPUs (AMD EPYC).", "HSE06 single point at the peak, in VASP (16 atoms): 1,310 s on 32 vCPUs (Intel Xeon).", "r²SCAN single point at the peak, in VASP (16 atoms): 94 s on 32 vCPUs (AMD EPYC).", "PBEsol relaxation of the crystal, in VASP (16 atoms): 213 s on 32 vCPUs (AMD EPYC).", "PBEsol relaxations along the path, in VASP, 2 runs (16 atoms): 996 to 1,293 s each on 32 vCPUs (AMD EPYC).", "PBEsol relaxation of the crystal, in VASP (2 atoms): 33 s on 16 vCPUs (AMD EPYC).", "PBEsol relaxations along the path, in VASP (2 atoms): 421 s on 16 vCPUs (AMD EPYC).", "RPBE relaxation of the crystal, in VASP (16 atoms): 267 s on 32 vCPUs (AMD EPYC).", "RPBE relaxations along the path, in VASP, 2 runs (16 atoms): 405 to 1,270 s each on 32 vCPUs (AMD EPYC).", "RPBE relaxation of the crystal, in VASP (2 atoms): 25 s on 16 vCPUs (Intel Xeon).", "RPBE relaxations along the path, in VASP (2 atoms): 306 s on 16 vCPUs (AMD EPYC)."]}